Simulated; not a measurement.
{"formula": "Ba2YGaS5", "space_group": "P-1", "property": "effective masses", "method": {"name": "r²SCAN+rVV10 without spin–orbit coupling or phonons, as the bare bands' conductivity masses, averaged over each edge's carriers at 300 K", "program": "The DFT code and BoltzTraP2 26.3.1", "known_error": "In our tests against HSE06 with spin–orbit coupling, r²SCAN's mean masses were 8% off for the electrons of 12 semiconductors and 13% off for the holes of nine, which were mostly too light."}, "notes": ["A carrier's mass is the harmonic mean over directions.", "The distance to the next band is the least at one k-point, among the states within 0.1 eV of the edge.", "Coordinates of k are in the reciprocal axes of the conventional cell.", "The remaining notes are on the crystal's structure and ground state.", "The gap in r²SCAN+rVV10 is typically 20 to 30% too narrow, by our tests."], "values": {"electron_mass_mₑ": 0.59, "electron_masses_by_direction_mₑ": {"at 2° from b": 0.37, "at 9° from the normal to the bc plane": 0.65, "at 10° from the normal to the ab plane": 1.2}, "electron_density_of_states_mass_mₑ": 0.65, "effective_density_of_conduction_states_at_300_K_per_cm3": 1.3e+19, "conduction_bottom_at": "zone-boundary point k = (0.5, 0, −0.5)", "distance_to_the_next_conduction_band_eV": 0.91, "hole_mass_mₑ": 0.99, "hole_masses_by_direction_mₑ": {"at 7° from the normal to the ab plane": 0.44, "at 20° from the normal to the ac plane": 2.5, "at 9° from a": 2.9}, "hole_density_of_states_mass_mₑ": 1.3, "effective_density_of_valence_states_at_300_K_per_cm3": 3.7e+19, "valence_top_at": "Γ", "distance_to_the_next_valence_band_eV": 0.11}, "structure": {"cell": {"a": 7.045, "b": 8.379, "c": 9.061, "alpha": 103.61, "beta": 103.15, "gamma": 107.5}, "sites": [["Ba", "2i", 0.1306, 0.4755, 0.2878], ["Ba", "2i", 0.1659, 0.9916, 0.2967], ["Y", "2i", 0.4964, 0.2293, 0.9976], ["Ga", "2i", 0.3047, 0.3712, 0.6876], ["S", "2i", -0.0052, 0.2429, 0.4949], ["S", "2i", 0.209, 0.9119, 0.9469], ["S", "2i", 0.2153, 0.4079, 0.9239], ["S", "2i", 0.4819, 0.6478, 0.6893], ["S", "2i", 0.4876, 0.1892, 0.6866]], "relaxed_in": "r²SCAN+rVV10", "starting_structure": "a guess, made by putting other elements into another crystal's structure, and relaxing or resizing it with learned potentials"}, "ground_state": {"method": "r²SCAN+rVV10", "program": "dft", "energy_above_hull_meV_per_atom": 0, "magnetic_order": "none"}, "run_times": {"this_property": ["r²SCAN+rVV10 single point with band energies, 5 runs (18 atoms, 36 k-points): from 17 s (bands at 62 k-points) to 31 s (bands at 320 k-points) on 16 vCPUs (AMD EPYC), summing to 2.3 min.", "BoltzTraP2, band interpolation and Boltzmann transport (18 atoms, 5 bands, 590 irreducible k-points): 6 s on 4 vCPUs (AMD EPYC).", "Together these used 37 vCPU-minutes."]}}